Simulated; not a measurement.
{"material": "C2/m CuNbO₃(110) on P6₃/mmc InSe(0001)", "family": "junctions of semiconductors and insulators", "design": {"substrate": "InSe", "film": "CuNbO3", "fit": 1}, "method": "One abrupt interface between two stoichiometric slabs in vacuum, at 0 K, with the film strained to the substrate. Indices are on the axes of each space group's standard setting. Each crystal was relaxed beforehand in r²SCAN+rVV10 in VASP. The learned potential PET-MAD ranked its faces and endings, and with D3 chose the arrangement, and but for magnetic metals and some other magnets set the film's thinning and inner displacements and each slab's far face, which DFT holds as they are. r²SCAN+rVV10 in our DFT code (PAW, 480 eV, dipole correction) relaxed up to 6 Å on each side of the interface, and the same atoms of each slab alone, for up to three pairs of endings. The values are those of the pair with the highest work of separation less the cost of its two cuts, which is the potential's less what the bare slabs gain in DFT. Band edges are those of the unstrained bulk crystals in HSE06, plus any spin–orbit shift from r²SCAN in VASP, lined up by the atoms' potentials in each slab's middle, and followed to the interface along any field there.", "check_against_measurements": {"summary": "The valence offsets were compared with published measurements on 103 pairs, whatever face was measured, and the conduction offsets on 40, many of them derived from measured gaps. They were 0.91 and 0.93 eV off (root mean square). Half of the valence offsets were within 0.38 eV, but 19 missed by over 1 eV, and the worst by 3.9 eV. Sorted afterwards, those with a face that is said to be made neutral by a partly filled plane, or with a warning of a field, did no better than predicting no change, and those with a gap of over 6 eV were about 1.2 eV off. The work and the dipole are unchecked. About a fifth of the library was added after this comparison: most of its magnets, ordered alloys and semimetals, every crystal of over 24 atoms, and those with Pr, Nd or a noble gas.", "properties": {"valence offset": {"bar": "missed, with a mean error in a change of 0.92 eV, against a bar of 0.35 and 1.76 for predicting no change", "least_change_taken_as_resolved": "0.95 eV"}, "conduction offset": {"bar": "missed, with a mean error in a change of 0.70 eV, against a bar of 0.35 and 1.42 for predicting no change", "least_change_taken_as_resolved": "0.95 eV"}}}, "warnings": ["Nothing tests how far the two crystals would react in time, or whether this interface could be grown. Other faces, endings or oxygen contents can give very different values."], "caution": "Some of these results are doubtful; see the notes after them.", "substrate": {"formula": "InSe", "space_group": "P6_3/mmc", "lattice_lengths_A": [4.026, 4.026, 16.911], "face": "(0001)", "cells_in_the_ending": 1, "outer_planes_before_relaxing": "Se, In at 1.3 Å", "on_the_relaxed_bare_face": "each element's outermost atom lies at a depth of 0.0 Å for Se and 1.3 Å for In", "hse06_gap_eV": 1.12, "r2scan_rvv10_gap_without_spin_orbit_coupling_eV": 0.81, "spin_orbit_coupling_included": true, "bare_ionisation_energy_eV": 5.7, "bare_electron_affinity_eV": 4.57}, "film": {"formula": "CuNbO3", "space_group": "C2/m", "lattice_lengths_A": [9.458, 8.445, 6.685], "face": "(110)", "cells_in_the_ending": 1, "outer_planes_before_relaxing": "O, CuO at 0.5 Å, CuNbO at 0.9 Å, NbO at 1.2 Å", "on_the_relaxed_bare_face": "each element's outermost atom lies at a depth of 0.0 Å for O, 0.2 Å for Cu and 0.7 Å for Nb", "note": "The lattice lengths are the unstrained crystal's, and the bare levels the strained film's.", "hse06_gap_eV": 2.24, "r2scan_rvv10_gap_without_spin_orbit_coupling_eV": 1.28, "spin_orbit_coupling_included": true, "bare_ionisation_energy_eV": 6.47, "bare_electron_affinity_eV": 4.23}, "fit": "2 cells of CuNbO₃(110) on 6 of InSe(0001), with [001] along [1-100], in 84.2 Å² and 232 atoms; the film is strained by +4.5% and −4.9% in the plane and +0.7% along its normal", "values": {"valence_offset_eV": -0.66, "conduction_offset_eV": 0.46, "work_of_separation_J_per_m2": 0.33, "shortest_distance_across_A": 2.7, "interface_dipole_eV": 0.12, "alignment": "straddling (type I), with the lower conduction edge in InSe and the higher valence edge in InSe"}, "standard_errors": {"work_of_separation_J_per_m2": 0.04, "valence_offset_eV": 0.24, "conduction_offset_eV": 0.24, "interface_dipole_eV": 0.03, "shortest_distance_across_A": 0.07}, "definitions": {"valence_offset_eV": "The film's valence edge less the substrate's.", "conduction_offset_eV": "The film's conduction edge less the substrate's.", "work_of_separation_J_per_m2": "The energy to part the interface into two relaxed slabs, with the film still strained.", "shortest_distance_across_A": "The shortest distance between an atom of the substrate and one of the film.", "interface_dipole_eV": "How far joining raises the film's levels against the substrate's, from where a common vacuum level puts them.", "standard_errors": "Rough allowances for tied endings, a field in a slab, charge in r²SCAN's bands or a semimetal's gap on the k-mesh. They aren't statistical, and leave out the method's own error."}, "search": ["the learned potential PET-MAD, with D3's dispersion, relaxed 32 placings of 2 pairs of endings, and has a work of separation of 0.32 J/m² for this one", "InSe ends, before relaxing and in one cell of its face, in Se, In at 1.3 Å", "CuNbO₃ ends, before relaxing and in one cell of its face, in O, CuO at 0.5 Å, CuNbO at 0.9 Å, NbO at 1.2 Å"], "other_endings": ["in the same DFT with CuNbO₃ ending in O, O at 0.9 Å, CuNbO at 1.4 Å, NbO at 1.7 Å, which ranks 0.04 J/m² behind: valence offset −1.15 eV, conduction offset −0.03 eV, dipole +0.17 eV and work of separation 0.25 J/m², with a bare ionisation energy of 7.02 eV for CuNbO₃ and O–Se nearest across (its joined cell's furthest atom, of O, moved 0.55 Å)", "another pair of endings ties with the first, in this ranking or in the potential's alone, so its values could have come first"], "bonding": "shortest distance across 2.70 Å (Cu–Se, the film's atom first); contacts within 1.17 times their covalent radii and 0.7 Å of both atoms' shortest: Cu–Se 1.2 per nm² at 2.70 Å, Nb–Se 1.2 per nm² at 3.28 Å", "structure": {"cell_A": [[0.0, 6.973, 0.0], [-12.077, 0.0, 0.0], [0.0, 0.0, 64.0]], "symbols": "Se In In Se Se In In Se Se In In Se Se In In Se Se In In Se Se In In Se Se In In Se Se In In Se Se In In Se Se In In Se Se In In Se Se In In Se Se In In Se Se In In Se Se In In Se Se In In Se Se In In Se Se In In Se O O Cu Nb O Cu Nb O O O O O O Nb Cu O Nb Cu O O O O Cu Nb O Cu Nb O O O O O O Nb Cu O Nb Cu O O O O Cu Nb O Cu Nb O O O O O O Nb Cu O Nb Cu O O O O Cu Nb O Cu Nb O O O O O O Nb Cu O Nb Cu O O O O Cu Nb O Cu Nb O O O O O O Nb Cu O Nb Cu O O O O Cu Nb O Cu Nb O O O O O O Nb Cu O Nb Cu O O O O Cu Nb O Cu Nb O O O O O O Nb Cu O Nb Cu O O O O Cu Nb O Cu Nb O O O O O O Nb Cu O Nb Cu O O", "substrate_atoms": 72, "positions_from_the_learned_potential_A": [[-8.04, 2.33, 7.32], [-6.03, 1.17, 8.58], [-6.04, 1.16, 11.38], [-8.05, 2.32, 12.65], [-6.04, 1.16, 15.78], [-8.05, 2.32, 17.05], [-8.05, 2.32, 19.84], [-6.04, 1.16, 21.11], [-8.05, 2.32, 24.23], [-6.04, 1.16, 25.51], [-6.05, 1.15, 28.32], [-8.06, 2.3, 29.6], [-10.06, 5.82, 7.32], [-8.05, 4.66, 8.58], [-8.05, 4.65, 11.38], [-10.06, 5.81, 12.65], [-8.05, 4.65, 15.78], [-10.06, 5.81, 17.05], [-10.06, 5.81, 19.84], [-8.05, 4.65, 21.11], [-10.06, 5.81, 24.23], [-8.05, 4.65, 25.51], [-8.07, 4.6, 28.31], [-10.09, 5.8, 29.54], [-4.02, 2.33, 7.32], [-2.01, 1.17, 8.58], [-2.01, 1.16, 11.38], [-4.03, 2.32, 12.65], [-2.01, 1.16, 15.78], [-4.03, 2.32, 17.05], [-4.03, 2.32, 19.84], [-2.01, 1.16, 21.11], [-4.03, 2.32, 24.23], [-2.01, 1.17, 25.5], [-2.03, 1.16, 28.28], [-4.03, 2.3, 29.6], [-6.03, 5.82, 7.32], [-4.02, 4.66, 8.58], [-4.03, 4.65, 11.38], [-6.04, 5.81, 12.65], [-4.03, 4.65, 15.78], [-6.04, 5.81, 17.05], [-6.04, 5.81, 19.84], [-4.03, 4.65, 21.11], [-6.04, 5.81, 24.23], [-4.03, 4.64, 25.49], [-4.01, 4.6, 28.27], [-6.02, 5.76, 29.53], [-12.07, 2.33, 7.32], [-10.06, 1.17, 8.58], [-10.06, 1.16, 11.38], [-12.08, 2.32, 12.65], [-10.06, 1.16, 15.78], [-12.08, 2.32, 17.05], [-12.08, 2.32, 19.84], [-10.06, 1.16, 21.11], [-12.08, 2.32, 24.23], [-10.06, 1.16, 25.5], [-10.06, 1.16, 28.3], [-0.01, 2.35, 29.55], [-2.01, 5.82, 7.32], [-12.07, 4.66, 8.58], [-12.08, 4.65, 11.38], [-2.01, 5.81, 12.65], [-12.08, 4.65, 15.78], [-2.01, 5.81, 17.05], [-2.01, 5.81, 19.84], [-12.08, 4.65, 21.11], [-2.01, 5.81, 24.23], [-12.08, 4.65, 25.48], [-0.01, 4.66, 28.26], [-2.02, 5.81, 29.52], [-0.78, 3.06, 56.68], [-3.15, 4.49, 56.25], [-1.4, 1.37, 56.4], [-1.2, 4.67, 55.96], [-11.65, 5.61, 56.42], [-3.83, 2.8, 56.16], [-3.99, 6.35, 55.72], [-2.09, 6.65, 56.16], [-4.44, 1.11, 55.98], [-1.1, 4.45, 54.14], [-3.98, 6.12, 53.83], [-0.59, 1.96, 52.68], [-3.16, 3.59, 52.42], [-1.19, 3.63, 52.35], [-1.29, 0.4, 52.07], [-11.61, 4.63, 51.99], [-3.95, 5.5, 52.04], [-3.78, 1.95, 51.74], [-1.98, 5.73, 51.61], [-4.42, 0.26, 51.2], [-1.32, 3.5, 50.32], [-3.78, 4.99, 49.93], [-1.98, 1.82, 49.78], [-1.82, 5.23, 49.46], [-0.19, 6.11, 49.47], [-4.42, 3.33, 49.4], [-4.56, 0.08, 49.15], [-2.59, 0.17, 49.1], [-11.14, 1.76, 48.76], [-1.89, 4.46, 47.78], [-4.54, 6.13, 47.4], [-1.32, 1.85, 46.42], [-3.84, 3.45, 46.08], [-1.86, 3.53, 46.03], [-1.99, 0.28, 45.77], [-0.2, 4.48, 45.7], [-4.61, 5.36, 45.72], [-4.44, 1.79, 45.41], [-2.64, 5.6, 45.25], [-11.13, 0.11, 44.85], [-2.0, 3.35, 43.98], [-4.46, 4.83, 43.59], [-2.65, 1.66, 43.43], [-2.5, 5.07, 43.11], [-0.87, 5.96, 43.13], [-11.13, 3.17, 43.06], [-11.28, 6.9, 42.81], [-3.27, 0.01, 42.76], [-11.81, 1.61, 42.42], [-2.56, 4.3, 41.44], [-11.25, 5.97, 41.06], [-2.0, 1.7, 40.07], [-4.51, 3.29, 39.74], [-2.54, 3.37, 39.68], [-2.67, 0.13, 39.43], [-0.88, 4.32, 39.36], [-11.32, 5.2, 39.38], [-11.16, 1.63, 39.07], [-3.32, 5.44, 38.9], [-11.81, 6.92, 38.51], [-2.68, 3.19, 37.64], [-11.16, 4.7, 37.23], [-3.31, 1.5, 37.1], [-3.15, 4.93, 36.8], [-1.53, 5.8, 36.86], [-11.87, 3.06, 36.78], [-11.96, 6.81, 36.49], [-3.93, 6.84, 36.43], [-0.49, 1.51, 36.18], [-3.12, 4.33, 35.0], [-0.0, 6.0, 34.72], [-2.64, 2.39, 32.84], [-10.96, 3.86, 32.54], [-3.09, 4.11, 33.11], [-3.22, 0.7, 32.59], [-1.44, 4.83, 32.49], [-11.87, 5.8, 32.89], [-11.67, 2.16, 32.17], [-3.92, 5.99, 32.53], [-0.22, 0.42, 32.16], [-6.82, 3.06, 56.68], [-9.19, 4.49, 56.25], [-7.44, 1.37, 56.4], [-7.24, 4.67, 55.96], [-5.61, 5.61, 56.42], [-9.87, 2.8, 56.16], [-10.03, 6.35, 55.72], [-8.12, 6.65, 56.16], [-10.48, 1.11, 55.98], [-7.14, 4.45, 54.14], [-10.02, 6.12, 53.83], [-6.63, 1.96, 52.68], [-9.2, 3.59, 52.42], [-7.22, 3.63, 52.35], [-7.33, 0.4, 52.07], [-5.57, 4.63, 51.99], [-9.99, 5.5, 52.04], [-9.82, 1.95, 51.74], [-8.02, 5.73, 51.61], [-10.46, 0.26, 51.2], [-7.36, 3.5, 50.32], [-9.82, 4.99, 49.93], [-8.02, 1.82, 49.78], [-7.86, 5.23, 49.46], [-6.23, 6.11, 49.47], [-10.46, 3.33, 49.4], [-10.6, 0.08, 49.15], [-8.63, 0.17, 49.1], [-5.1, 1.76, 48.76], [-7.92, 4.46, 47.78], [-10.58, 6.13, 47.4], [-7.36, 1.85, 46.42], [-9.87, 3.45, 46.08], [-7.9, 3.53, 46.03], [-8.03, 0.28, 45.77], [-6.24, 4.48, 45.7], [-10.64, 5.36, 45.72], [-10.48, 1.79, 45.41], [-8.68, 5.6, 45.25], [-5.1, 0.11, 44.85], [-8.04, 3.35, 43.98], [-10.5, 4.83, 43.59], [-8.69, 1.66, 43.43], [-8.54, 5.07, 43.11], [-6.9, 5.96, 43.13], [-5.1, 3.17, 43.06], [-5.24, 6.9, 42.81], [-9.3, 0.01, 42.76], [-5.77, 1.61, 42.42], [-8.6, 4.3, 41.44], [-5.21, 5.97, 41.06], [-8.04, 1.7, 40.07], [-10.55, 3.29, 39.74], [-8.58, 3.37, 39.68], [-8.71, 0.13, 39.43], [-6.92, 4.32, 39.36], [-5.28, 5.2, 39.38], [-5.12, 1.63, 39.07], [-9.36, 5.44, 38.9], [-5.77, 6.92, 38.51], [-8.72, 3.19, 37.64], [-5.12, 4.7, 37.22], [-9.35, 1.51, 37.08], [-9.19, 4.93, 36.8], [-7.56, 5.8, 36.82], [-5.81, 3.05, 36.75], [-5.91, 6.78, 36.46], [-9.99, 6.85, 36.42], [-6.49, 1.48, 36.15], [-9.17, 4.3, 35.03], [-5.94, 5.98, 34.66], [-8.6, 2.39, 32.97], [-4.99, 3.85, 32.67], [-9.1, 4.12, 33.14], [-9.19, 0.71, 32.84], [-7.52, 4.87, 32.41], [-5.87, 5.82, 32.81], [-5.73, 2.19, 32.4], [-9.93, 6.03, 32.86], [-6.37, 0.5, 32.25]], "relaxed_positions_A": [[-8.04, 2.33, 7.32], [-6.03, 1.17, 8.58], [-6.04, 1.16, 11.38], [-8.05, 2.32, 12.65], [-6.04, 1.16, 15.78], [-8.05, 2.32, 17.05], [-8.05, 2.32, 19.84], [-6.04, 1.16, 21.11], [-8.05, 2.32, 24.23], [-6.04, 1.16, 25.51], [-6.04, 1.17, 28.32], [-8.05, 2.31, 29.61], [-10.06, 5.82, 7.32], [-8.05, 4.66, 8.58], [-8.05, 4.65, 11.38], [-10.06, 5.81, 12.65], [-8.05, 4.65, 15.78], [-10.06, 5.81, 17.05], [-10.06, 5.81, 19.84], [-8.05, 4.65, 21.11], [-10.06, 5.81, 24.23], [-8.05, 4.65, 25.5], [-8.06, 4.61, 28.3], [-10.07, 5.81, 29.53], [-4.02, 2.33, 7.32], [-2.01, 1.17, 8.58], [-2.01, 1.16, 11.38], [-4.03, 2.32, 12.65], [-2.01, 1.16, 15.78], [-4.03, 2.32, 17.05], [-4.03, 2.32, 19.84], [-2.01, 1.16, 21.11], [-4.03, 2.32, 24.23], [-2.01, 1.16, 25.5], [-2.02, 1.18, 28.27], [-4.02, 2.31, 29.59], [-6.03, 5.82, 7.32], [-4.02, 4.66, 8.58], [-4.03, 4.65, 11.38], [-6.04, 5.81, 12.65], [-4.03, 4.65, 15.78], [-6.04, 5.81, 17.05], [-6.04, 5.81, 19.84], [-4.03, 4.65, 21.11], [-6.04, 5.81, 24.23], [-4.02, 4.64, 25.49], [-3.99, 4.61, 28.26], [-6.01, 5.77, 29.51], [-12.07, 2.33, 7.32], [-10.06, 1.17, 8.58], [-10.06, 1.16, 11.38], [-12.08, 2.32, 12.65], [-10.06, 1.16, 15.78], [-12.08, 2.32, 17.05], [-12.08, 2.32, 19.84], [-10.06, 1.16, 21.11], [-12.08, 2.32, 24.23], [-10.06, 1.16, 25.51], [-10.06, 1.18, 28.3], [-0.01, 2.36, 29.55], [-2.01, 5.82, 7.32], [-12.07, 4.66, 8.58], [-12.08, 4.65, 11.38], [-2.01, 5.81, 12.65], [-12.08, 4.65, 15.78], [-2.01, 5.81, 17.05], [-2.01, 5.81, 19.84], [-12.08, 4.65, 21.11], [-2.01, 5.81, 24.23], [-12.08, 4.65, 25.49], [-0.01, 4.67, 28.26], [-2.02, 5.83, 29.52], [-0.81, 3.09, 56.68], [-3.18, 4.52, 56.24], [-1.43, 1.4, 56.39], [-1.22, 4.7, 55.95], [-11.67, 5.64, 56.41], [-3.85, 2.83, 56.15], [-4.02, 6.38, 55.71], [-2.11, 6.68, 56.16], [-4.46, 1.14, 55.97], [-1.13, 4.48, 54.13], [-4.01, 6.14, 53.83], [-0.61, 1.99, 52.67], [-3.18, 3.61, 52.41], [-1.21, 3.66, 52.35], [-1.31, 0.43, 52.06], [-11.64, 4.66, 51.99], [-3.98, 5.52, 52.03], [-3.81, 1.97, 51.74], [-2.01, 5.75, 51.6], [-4.44, 0.29, 51.19], [-1.35, 3.53, 50.32], [-3.8, 5.02, 49.92], [-2.0, 1.85, 49.77], [-1.85, 5.25, 49.45], [-0.21, 6.14, 49.47], [-4.44, 3.35, 49.39], [-4.59, 0.11, 49.15], [-2.61, 0.19, 49.09], [-11.16, 1.79, 48.75], [-1.91, 4.48, 47.77], [-4.56, 6.15, 47.4], [-1.35, 1.88, 46.41], [-3.86, 3.47, 46.08], [-1.89, 3.56, 46.02], [-2.02, 0.31, 45.77], [-0.23, 4.51, 45.69], [-4.63, 5.38, 45.72], [-4.47, 1.82, 45.4], [-2.67, 5.62, 45.24], [-11.16, 0.13, 44.85], [-2.03, 3.37, 43.97], [-4.48, 4.86, 43.58], [-2.68, 1.69, 43.43], [-2.52, 5.1, 43.11], [-0.89, 5.98, 43.12], [-11.16, 3.2, 43.05], [-11.3, 6.93, 42.8], [-3.29, 0.04, 42.75], [-11.84, 1.63, 42.41], [-2.59, 4.33, 41.43], [-11.28, 6.0, 41.06], [-2.03, 1.72, 40.07], [-4.54, 3.32, 39.73], [-2.57, 3.4, 39.68], [-2.7, 0.15, 39.43], [-0.91, 4.35, 39.35], [-11.35, 5.23, 39.38], [-11.19, 1.66, 39.06], [-3.35, 5.47, 38.9], [-11.84, 6.95, 38.51], [-2.7, 3.22, 37.63], [-11.19, 4.72, 37.22], [-3.36, 1.54, 37.11], [-3.17, 4.97, 36.79], [-1.54, 5.82, 36.86], [-11.86, 3.07, 36.75], [-11.98, 6.81, 36.46], [-3.95, 6.86, 36.44], [-0.49, 1.52, 36.16], [-3.15, 4.36, 35.0], [-0.0, 5.99, 34.71], [-2.68, 2.37, 32.94], [-10.93, 3.86, 32.47], [-3.08, 4.12, 33.11], [-3.23, 0.69, 32.7], [-1.42, 4.79, 32.46], [-11.87, 5.76, 32.87], [-11.64, 2.14, 32.2], [-3.9, 5.99, 32.55], [-0.15, 0.38, 32.12], [-6.84, 3.09, 56.68], [-9.21, 4.52, 56.24], [-7.46, 1.4, 56.39], [-7.26, 4.7, 55.95], [-5.64, 5.64, 56.41], [-9.89, 2.83, 56.15], [-10.05, 6.38, 55.71], [-8.15, 6.68, 56.16], [-10.5, 1.14, 55.97], [-7.17, 4.48, 54.13], [-10.05, 6.14, 53.83], [-6.65, 1.99, 52.67], [-9.22, 3.61, 52.41], [-7.25, 3.66, 52.35], [-7.35, 0.43, 52.06], [-5.6, 4.66, 51.99], [-10.01, 5.52, 52.03], [-9.84, 1.97, 51.74], [-8.05, 5.75, 51.6], [-10.48, 0.29, 51.19], [-7.39, 3.53, 50.32], [-9.84, 5.02, 49.92], [-8.04, 1.85, 49.77], [-7.89, 5.25, 49.45], [-6.25, 6.14, 49.47], [-10.48, 3.35, 49.39], [-10.63, 0.11, 49.15], [-8.65, 0.19, 49.09], [-5.12, 1.79, 48.75], [-7.95, 4.48, 47.77], [-10.6, 6.15, 47.4], [-7.39, 1.88, 46.41], [-9.9, 3.47, 46.08], [-7.93, 3.56, 46.02], [-8.06, 0.31, 45.77], [-6.27, 4.51, 45.69], [-10.67, 5.38, 45.72], [-10.51, 1.82, 45.4], [-8.71, 5.62, 45.24], [-5.12, 0.13, 44.85], [-8.07, 3.37, 43.97], [-10.52, 4.86, 43.58], [-8.72, 1.69, 43.43], [-8.56, 5.1, 43.11], [-6.93, 5.98, 43.12], [-5.12, 3.2, 43.05], [-5.27, 6.93, 42.8], [-9.33, 0.04, 42.75], [-5.8, 1.63, 42.41], [-8.63, 4.33, 41.43], [-5.24, 6.0, 41.06], [-8.07, 1.72, 40.07], [-10.58, 3.32, 39.73], [-8.61, 3.4, 39.68], [-8.74, 0.15, 39.43], [-6.95, 4.35, 39.35], [-5.31, 5.23, 39.38], [-5.15, 1.66, 39.06], [-9.39, 5.47, 38.9], [-5.8, 6.95, 38.51], [-8.74, 3.22, 37.63], [-5.15, 4.72, 37.22], [-9.4, 1.55, 37.09], [-9.22, 4.96, 36.79], [-7.58, 5.83, 36.83], [-5.81, 3.07, 36.73], [-5.93, 6.78, 36.43], [-10.0, 6.87, 36.43], [-6.48, 1.5, 36.14], [-9.18, 4.33, 35.03], [-5.96, 5.96, 34.66], [-8.68, 2.37, 33.05], [-4.96, 3.85, 32.56], [-9.08, 4.13, 33.13], [-9.23, 0.7, 32.95], [-7.5, 4.84, 32.37], [-5.86, 5.8, 32.79], [-5.69, 2.18, 32.36], [-9.91, 6.02, 32.86], [-6.29, 0.49, 32.24]], "largest_force_eV_per_A": 0.04}, "notes_on_the_results": {"warnings": ["Alone, the slab of CuNbO₃ has states deep in its gap, as a face that isn't fully reconstructed does. Its bare levels, the dipole and the work may therefore be far from a real surface's, and so may the line-up where the crystals hardly bond."]}, "run_times": ["structure search with the learned potential PET-MAD and D3 (232 atoms): 727 s on 16 vCPUs (AMD EPYC).", "r²SCAN+rVV10 potentials and edges of a bulk crystal in our DFT code, 2 runs (8 to 20 atoms): 8 to 20 s each on 16 vCPUs (Intel Xeon).", "HSE06 band edges of a bulk crystal in our DFT code (8 atoms): 14 s on 16 vCPUs (Intel Xeon).", "HSE06 band edges of a bulk crystal in our DFT code (20 atoms): 8 s on 60 vCPUs (AMD EPYC).", "r²SCAN+rVV10 relaxation of a slab in our DFT code, 5 runs (72 to 232 atoms): 61 to 2,443 s each on 16 vCPUs (Intel Xeon).", "r²SCAN+rVV10 single point of a slab in our DFT code, 2 runs (232 atoms): 324 to 383 s each on 60 vCPUs (Intel Xeon).", "r²SCAN+rVV10 single point of a slab in our DFT code, 3 runs (72 to 160 atoms): 56 to 191 s each on 16 vCPUs (Intel Xeon)."]}